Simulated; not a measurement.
{"property": "segregation of a dopant, solute or vacancy to a planar fault", "host": "CdTe", "host_structure": "zinc-blende", "fault": "coherent twin boundary on (1 1 1)", "guest": "P on a site of Te, at a charge of −1", "series": ["Guests on sites of Te at the coherent twin boundary on (1 1 1) in zinc-blende CdTe"], "definition": "A segregation energy is that of the cell with the guest at a site, less that with it at the reference, 9.0 Å from the fault's middle. A negative one means that the fault binds the guest. The twin is a rotated one, which keeps the crystal's polarity. The cell has a uniform background of opposite charge, and no free carriers. The record is for this charge alone, which needn't be the stable one. The fault is polar: in r²SCAN an electron's potential energy steps by +0.008 eV across it, as the height rises towards the cation face. So a negative guest lies 0.008 eV higher anywhere above the fault, until free carriers screen the step. Its energies are shifted to count from the crystal on the other side, with the repeated cell's own field taken out. Every method takes r²SCAN's step, so they agree more than they otherwise would.", "method": "r²SCAN, with plane waves and PAW, in a fixed periodic cell of 240 sites, in which the faults lie 19 Å apart and the guest 16.1 Å from its images. The learned potential PET-MAD, which knows no charge, relaxed 20 starts, with the guest or its neighbours pushed off each site. r²SCAN relaxed every atom, from each ideal site, shaken and without symmetry. The plane waves faded out smoothly about a cutoff of 390 eV, with Gaussian smearing of 0.01 eV, and energies are taken to zero width. The k-mesh was 2×2×1, shifted off Γ. The DFT code's search for lower electronic states ran on each final structure, and included magnetic ones. HSE06 and PBEsol repeated the main sites as single points on r²SCAN's structures, at 300 and 300 eV. The structures were scaled by 0.990 for PBEsol, which brings the pure host to that functional's own volume. There is no spin–orbit coupling, and no vibration or temperature. Neighbours are listed out to 3.46 Å, or to 1.22 times the nearest one's distance if that is more.", "known_errors": "No segregation energy has been checked against a measurement. Wider or longer cells moved ten guests' energies by 0.003 eV (3%) on average, and at most by 0.019. A search with about three times the starts, and harder shakes, changed one of 32 cases drawn at random by over 0.01 eV: an interstitial H, by 0.08. None of those guests had a lone pair.", "segregation_energy_on_the_site_nearest_the_fault's_middle_eV": {"r2SCAN": 0.019, "HSE06": 0.016, "PBEsol": 0.019}, "agreement": "The methods agree on the sign. They span 0.003, or 17% of their mean size.", "lowest_site_near_the_fault": {"height_ang": -2.37, "segregation_energy_eV": {"r2SCAN": 0.008, "HSE06": 0.007, "PBEsol": 0.009}}, "sites": [{"height_ang": 1.42, "segregation_energy_eV": {"r2SCAN": 0.019, "HSE06": 0.016, "PBEsol": 0.019}, "r2SCAN": {"without_the_guest": {"stacking": "hexagonal", "neighbours_ang": "4 Cd at 2.841", "bader_charge_e": -0.62}, "neighbours_ang": "4 Cd at 2.508", "move_off_the_site_ang": 0.0, "bader_charge_e": -0.83, "gap_on_a_mesh_that_misses_the_band_edges_eV": 1.57}}, {"height_ang": -2.37, "segregation_energy_eV": {"r2SCAN": 0.008, "HSE06": 0.007, "PBEsol": 0.009}, "r2SCAN": {"without_the_guest": {"stacking": "cubic", "neighbours_ang": "4 Cd at 2.841", "bader_charge_e": -0.62}, "neighbours_ang": "4 Cd at 2.507", "move_off_the_site_ang": 0.01, "bader_charge_e": -0.83, "gap_on_a_mesh_that_misses_the_band_edges_eV": 1.58}}, {"height_ang": 5.21, "segregation_energy_eV": {"r2SCAN": 0.008, "HSE06": 0.008, "PBEsol": 0.007}, "r2SCAN": {"without_the_guest": {"stacking": "cubic", "neighbours_ang": "4 Cd at 2.840", "bader_charge_e": -0.62}, "neighbours_ang": "4 Cd at 2.506", "move_off_the_site_ang": 0.0, "bader_charge_e": -0.83, "gap_on_a_mesh_that_misses_the_band_edges_eV": 1.58}}, {"height_ang": -6.16, "segregation_energy_eV": {"r2SCAN": 0.0}, "r2SCAN": {"without_the_guest": {"stacking": "cubic", "neighbours_ang": "4 Cd at 2.840", "bader_charge_e": -0.62}, "neighbours_ang": "4 Cd at 2.506", "move_off_the_site_ang": 0.0, "bader_charge_e": -0.83, "gap_on_a_mesh_that_misses_the_band_edges_eV": 1.58}}, {"height_ang": 8.99, "role": "the reference", "stands_at_eV": 0.008, "r2SCAN": {"without_the_guest": {"stacking": "cubic", "neighbours_ang": "4 Cd at 2.840", "bader_charge_e": -0.62}, "neighbours_ang": "4 Cd at 2.506", "move_off_the_site_ang": 0.0, "bader_charge_e": -0.83, "gap_on_a_mesh_that_misses_the_band_edges_eV": 1.58}}], "clean_fault_r2SCAN": {"energy_mJ_per_m2": 4.6, "expansion_along_the_normal_ang": 0.01, "volume_for_each_site_ang3": 35.27}, "perfect_crystal_r2SCAN": {"space_group": "F-43m (216)", "unstrained_cell_to_which_the_indices_refer": {"a_ang": 6.558, "b_ang": 6.558, "c_ang": 6.558, "alpha": 90.0, "beta": 90.0, "gamma": 90.0}, "bulk_modulus_at_fixed_shape_and_sites_GPa": 40, "unstrained_gap_eV": 1.17}, "structures_r2SCAN": {"about": "The atoms are those nearest the guest, in Å from it, with z along the fault's normal.", "cell_ang": [[13.911, -8.031, 0.0], [0.0, 16.063, 0.0], [0.0, 0.0, 37.88]], "at_a_height_of_1.42_ang": ["P 0.000 0.000 0.000", "Cd 2.049 1.183 0.829", "Cd -0.001 -2.366 0.829", "Cd -2.048 1.183 0.831", "Cd -0.002 0.000 -2.510", "Te 2.307 1.332 3.716", "Te 0.000 -2.664 3.716", "Te -2.309 1.332 3.717", "Te 2.309 3.955 0.019", "Te 4.580 0.023 0.019", "Te -2.271 -3.978 0.019", "Te 2.270 -3.978 0.018", "Te -4.580 0.024 0.019", "Te -2.310 3.955 0.019", "Te 2.270 1.310 -3.757", "Te 0.000 -2.622 -3.757", "Te -2.271 1.311 -3.757"], "at_the_reference": ["P 0.000 0.000 0.000", "Cd -0.002 -0.001 -2.505", "Cd -2.049 1.185 0.826", "Cd 2.050 1.183 0.825", "Cd -0.002 -2.366 0.828", "Te 2.307 1.332 3.714", "Te 2.270 -1.310 -3.746", "Te 0.000 -2.665 3.716", "Te 0.001 2.621 -3.747", "Te -2.308 1.332 3.715", "Te -2.271 -1.311 -3.747", "Te 2.269 -3.977 0.018", "Te 2.310 3.955 0.018", "Te -4.580 0.023 0.019", "Te 4.581 0.023 0.018", "Te -2.271 -3.978 0.018", "Te -2.311 3.955 0.018"]}, "run_times": ["r²SCAN relaxation of the perfect crystal, in the DFT code (2 atoms): 9 s on 8 vCPUs (AMD EPYC).", "r²SCAN relaxation of a fault, with single points of it and of the perfect crystal, in the DFT code, 2 runs (20 to 36 atoms): 92 to 257 s each on 16 vCPUs (AMD EPYC).", "a search of a guest's sites and forms on the learned potential PET-MAD (240 atoms): 138 s on 16 vCPUs (AMD EPYC).", "r²SCAN runs of the wide cell without a guest, in the DFT code, 2 runs (240 atoms): 168 to 356 s each on 16 vCPUs (AMD EPYC, Intel Xeon).", "r²SCAN relaxation and single point of a guest at one site, in the DFT code, 5 runs (240 atoms): 37 to 38 s each on one H100.", "HSE06 single points on r²SCAN's structures, in the DFT code (240 atoms): 214 s on one H100.", "PBEsol search for the perfect crystal's volume, in the DFT code (2 atoms): 4 s on 8 vCPUs (AMD EPYC).", "PBEsol single points on r²SCAN's structures, in the DFT code, 4 runs (240 atoms): 394 to 948 s each on 16 vCPUs (AMD EPYC, AMD EPYC 9755, Intel Xeon, Intel Xeon Platinum 8488C)."]}